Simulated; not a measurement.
{"material": "amorphous Al₅₁Sr₂₉Si₂₀ oxide", "family": "silicate, aluminate and oxynitride glasses", "design": {"Al": 51, "Mg": 0, "Sr": 29, "La": 0, "Y": 0, "Sc": 0, "Ta": 0, "Ti": 0, "nitrogen": 0}, "nominal_atomic_percent": {"Al": 20.77, "Sr": 11.81, "Si": 8.15, "O": 59.27}, "method": "One small cell of this glass, which a learned potential quenched from the melt. r²SCAN in the DFT code relaxed the atoms without spin, in a cell whose volume the potential had set, and HSE06 was run on the result. A gap lies between a cell's highest filled and lowest empty levels at Γ, so tail and defect states count. The formation energy is from the elements' crystals and O₂ and N₂ molecules, with no correction. The quench is many orders of magnitude faster than any real melt's, and the glass has no hydrogen or pores, so a deposited film may be denser or lighter. This composition may crystallise or unmix when it is really melted.", "check_against_measurements": "None of these values has been checked against measurements.", "atoms_in_the_cell": {"Al": 16, "O": 45, "Si": 6, "Sr": 9}, "shows_crystalline_order": false, "formation_energy_ev_per_atom": -3.157, "r2scan_gap_ev": 3.574, "hse06_gap_ev": 4.589, "relaxation": {"converged": true, "steps": 7, "energy_change_ev": -0.087, "largest_force_left_ev_per_angstrom": 0.016}, "structure_from_the_learned_potential": {"cubic_cell_side_angstrom": 10.217, "positions_angstrom": {"Al": [[6.445, 7.279, 2.872], [0.31, 2.554, 6.697], [10.084, 3.534, 3.755], [8.878, 8.053, 1.415], [1.93, 1.036, 8.798], [5.065, 4.721, 8.85], [8.341, 3.263, 7.913], [9.181, 6.049, 3.903], [5.128, 1.23, 10.051], [7.388, 3.156, 5.028], [4.772, 9.188, 5.007], [4.129, 8.587, 1.21], [3.496, 0.324, 2.709], [3.12, 4.92, 1.204], [8.472, 0.401, 6.267], [6.421, 7.256, 9.801]], "O": [[1.083, 9.835, 8.349], [10.196, 2.617, 2.247], [0.498, 5.145, 3.751], [1.13, 6.572, 9.295], [5.479, 3.149, 9.582], [0.142, 7.732, 3.894], [5.246, 9.988, 6.574], [2.16, 6.329, 1.585], [0.853, 1.569, 10.154], [3.219, 8.791, 2.721], [7.718, 1.418, 5.059], [6.564, 1.766, 0.977], [4.272, 4.548, 7.302], [8.45, 4.238, 4.115], [7.708, 9.394, 7.3], [8.096, 3.389, 9.645], [3.959, 7.77, 5.615], [0.753, 7.383, 6.495], [2.166, 1.325, 2.261], [6.537, 4.312, 1.594], [0.37, 8.198, 1.04], [9.084, 1.645, 7.418], [9.89, 4.055, 7.495], [8.613, 6.872, 5.479], [4.608, 0.131, 1.263], [5.631, 7.573, 1.235], [6.082, 8.597, 3.953], [5.586, 8.243, 8.569], [5.884, 5.833, 3.685], [8.541, 9.693, 1.885], [4.028, 4.443, 2.598], [0.31, 2.385, 4.988], [7.139, 3.661, 6.695], [1.845, 2.232, 7.435], [3.657, 1.146, 9.073], [8.087, 7.755, 10.06], [2.924, 8.24, 0.023], [8.174, 6.875, 2.584], [5.897, 3.22, 4.052], [6.319, 0.537, 8.934], [6.484, 5.767, 8.861], [4.259, 0.531, 4.26], [9.615, 9.56, 5.5], [2.034, 3.636, 0.779], [3.886, 5.353, 9.94]], "Si": [[6.804, 3.23, 0.383], [1.6, 7.341, 0.424], [5.595, 4.396, 2.961], [1.276, 2.329, 1.304], [9.904, 7.951, 5.448], [6.177, 9.582, 7.849]], "Sr": [[4.314, 2.152, 6.519], [5.844, 6.186, 6.206], [6.703, 0.589, 2.996], [9.107, 0.089, 9.576], [2.015, 4.461, 8.528], [2.677, 8.223, 7.757], [2.375, 6.715, 3.999], [0.181, 0.082, 3.284], [9.245, 6.498, 8.121]]}}, "structure_relaxed_by_dft": {"cubic_cell_side_angstrom": 10.217, "positions_angstrom": {"Al": [[6.458, 7.285, 2.873], [0.323, 2.542, 6.713], [10.101, 3.512, 3.775], [8.898, 8.033, 1.42], [1.923, 1.033, 8.829], [5.046, 4.753, 8.84], [8.334, 3.241, 7.896], [9.179, 6.016, 3.892], [5.128, 1.239, 10.055], [7.376, 3.144, 5.032], [4.777, 9.171, 5.011], [4.105, 8.589, 1.221], [3.53, 0.338, 2.716], [3.121, 4.927, 1.201], [8.464, 0.394, 6.256], [6.433, 7.275, 9.812]], "O": [[1.067, 9.857, 8.335], [10.2, 2.58, 2.275], [0.509, 5.126, 3.745], [1.125, 6.586, 9.307], [5.458, 3.185, 9.579], [0.107, 7.709, 3.875], [5.23, 9.963, 6.585], [2.186, 6.346, 1.595], [0.862, 1.535, 10.202], [3.19, 8.814, 2.73], [7.691, 1.407, 5.062], [6.551, 1.781, 0.974], [4.25, 4.571, 7.299], [8.469, 4.214, 4.149], [7.703, 9.397, 7.309], [8.076, 3.391, 9.622], [3.952, 7.757, 5.612], [0.715, 7.411, 6.472], [2.224, 1.369, 2.27], [6.57, 4.329, 1.573], [0.388, 8.21, 1.053], [9.094, 1.631, 7.407], [9.879, 4.052, 7.489], [8.586, 6.849, 5.467], [4.624, 0.119, 1.264], [5.627, 7.582, 1.242], [6.098, 8.597, 3.955], [5.6, 8.296, 8.62], [5.88, 5.835, 3.667], [8.549, 9.668, 1.892], [4.059, 4.398, 2.549], [0.342, 2.377, 5.008], [7.107, 3.637, 6.701], [1.851, 2.247, 7.478], [3.644, 1.166, 9.099], [8.114, 7.74, 10.056], [2.909, 8.27, 0.013], [8.173, 6.846, 2.567], [5.916, 3.227, 4.023], [6.308, 0.615, 8.883], [6.459, 5.806, 8.835], [4.28, 0.519, 4.272], [9.58, 9.552, 5.453], [2.007, 3.66, 0.784], [3.864, 5.367, 9.931]], "Si": [[6.784, 3.242, 0.361], [1.612, 7.346, 0.436], [5.619, 4.397, 2.935], [1.281, 2.334, 1.328], [9.857, 7.945, 5.414], [6.175, 9.607, 7.855]], "Sr": [[4.337, 2.14, 6.624], [5.84, 6.195, 6.185], [6.736, 0.583, 2.987], [9.136, 0.08, 9.575], [1.998, 4.459, 8.556], [2.635, 8.219, 7.748], [2.357, 6.727, 4.008], [0.263, 10.198, 3.218], [9.254, 6.487, 8.105]]}}, "run_times": ["a learned potential's quench at 7 K/ps in LAMMPS, 4 melts to a run, 4 runs (398 to 403 atoms): 4,617 to 4,876 s each on 4 vCPUs (Intel Xeon).", "a learned potential's quench of 6 small cells in LAMMPS (79 atoms): 135 s on 4 vCPUs (Intel Xeon).", "r²SCAN relaxation, 6 runs (76 to 79 atoms): 25 to 61 s each on 16 vCPUs (AMD EPYC, Intel Xeon).", "r²SCAN single point, 6 runs (76 to 79 atoms): 5 to 16 s each on 16 vCPUs (AMD EPYC, Intel Xeon).", "HSE06 single point, 6 runs (76 to 79 atoms): 14 to 71 s each on 16 vCPUs (AMD EPYC, Intel Xeon)."]}